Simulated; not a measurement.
{"property": "cleavage", "host": "SrO", "host_structure": "rock-salt", "plane": "(1 1 0)", "series": ["The cleavage of rock-salt SrO", "The cleavage of rock-salt crystals on (1 1 0)"], "definition": "The work of separation is the energy to part the crystal at a cut, per unit area, and so is the sum of the two new faces' energies. The rigid one moves the two sides apart with no atom relaxed, and the traction is its slope with the opening. The cut is the one with the lowest relaxed work that was found in the plane's own cell, and the lowest work also counts any wider cell that was searched. Griffith's toughness is the stress intensity at which a sharp mode-I crack on this plane releases the lowest work, by anisotropic elasticity in plane strain. It is given as a range over the directions of the crack's front. It leaves out lattice trapping and plastic flow, so a ductile metal's real toughness is far higher. The z axis is the plane's normal, so a slab's upper face is (1 1 0).", "method": "r²SCAN in VASP 6.6.1 (a patched build), on 18 atoms that are 16.4 Å thick, in a cell of 3.65 × 5.16 Å, with about 12.5 Å of vacuum once they're apart. The learned potential PET-MAD ranked 2 cuts of the plane's own cell, and searched the lowest for other forms, in 34 relaxations from shakes and bursts of heat. It searched 3 doubled cells and the 2×2 one likewise, for reconstructions and stepped cuts, in 4812 more. r²SCAN then relaxed the starts that are listed, and every value and structure here is DFT's. No atom was added or removed, and a reconstruction of a longer period would be missed. Forms in which N or O pairs as in a molecule were left out, where there was any other. Proposed forms in which a layer peels off were left out, since in a metastable crystal they begin another phase. So were clean faces on which the search's heat or hard shakes had put an atom on another element's site, or sunk one metal below another, which takes diffusion. The slab's middle, with 6 of its atoms, was held as in the crystal. The rest was relaxed on 12 k-points, and the energy is on 32 k-points, with Gaussian smearing of 0.07 eV and, where its faces differ, a dipole correction. A relaxation had that only if the slab has a gap and its two vacuum levels differ by over 1 eV. The closed cell has the same points in the plane, and its cut was opened by lengthening its third vector, with fewer points along that as it opens. All values are from plane waves to 600 eV and the PAW datasets Sr_sv_GW and O_GW_new. Stresses were corrected for the basis's Pulay stress. Moments, parallel on each face, were tried on the atoms that lose bonds, in the rigid cut and in any low slab with a gap under 0.6 eV. A magnetic state is given if it's over 4 meV lower, so where moments are just setting in, a traction can be too high by a few per cent of the peak. PBEsol and r²SCAN+rVV10 repeated the key energies, and the traction at r²SCAN's peak, as single points on its structures, strained to their own lattices, but for r²SCAN+rVV10, which is on r²SCAN's. HSE06 repeated the relaxed work on the unstrained structures and 12 k-points, with r²SCAN's change to the finer mesh added. The other functionals had the starting moments of r²SCAN's magnetic states, and tried no others. Bader's charges are from critic2. Neighbours are listed out to 3.15 Å, or to 1.22 times the nearest one's distance if that is more, and gaps are those on the k-mesh. There is no spin–orbit coupling, zero-point motion or temperature.", "known_errors": "On the cases calculated so far, the main method missed its check against published measurements, most of them taken from abstracts or at second hand: Griffith's toughness was off by 31% (0.18 MPa√m) at the median of 37 measured planes of brittle crystals, and too low in 25, and the order was right in 92% of the pairs whose measurements differ by over 30%. The plane of lowest toughness was one that is seen to cleave most readily in 36 of 47 crystals. In a sample of planes, a finer k-mesh or a thicker slab moved the work by under 1%, but by 3% where a face reconstructs deeply. Single points in a second code, our DFT code, on the same structures gave most works within 2%, and all within about 4%. With dispersion a slab still attracts its images: twice the vacuum raised such functionals' works by up to 0.013 J/m², which is 3% of a layered crystal's. A harder search of the wider cells was then added wherever a wider form competes, except in metallic elements, but such a plane may have a still lower one. The traction is that of the cut of the lowest rigid work, and on the learned potential another cut's peak is over 10% lower in 4% of planes.", "rigid_work_of_separation_J_per_m2": {"r2SCAN": 3.02, "PBEsol": 2.89, "r2SCAN+rVV10": 3.31}, "relaxed_work_of_separation_J_per_m2": {"r2SCAN": 2.65, "PBEsol": 2.51, "r2SCAN+rVV10": 2.93, "HSE06": 2.51}, "relaxed_work_of_separation_in_a_wider_cell_J_per_m2": {"r2SCAN": 1.963, "PBEsol": 1.825, "r2SCAN+rVV10": 2.27, "HSE06": 1.78}, "agreement_on_the_lowest_work": "The methods span 0.49 J/m², or 25% of their mean size.", "peak_traction_GPa": {"r2SCAN": 16.8, "PBEsol": 16.4, "r2SCAN+rVV10": 17.7}, "agreement_on_the_traction": "The methods span 1.3 GPa, or 8% of their mean size.", "opening_at_the_peak_r2SCAN_ang": 0.68, "Griffith_toughness_r2SCAN_MPa_sqrt_m": [0.55, 0.56], "stiffness_along_the_normal_r2SCAN_GPa": 171, "cut": {"bonds_broken_in_the_cell": "4 Sr–O of 2.58 Å", "outermost_atoms": "1 Sr + 1 O on both faces", "gap_between_its_atomic_planes_ang": 1.82, "bonds_broken_per_nm2": 21.3, "rigid_work_per_broken_bond_r2SCAN_eV": 0.89}, "perfect_crystal_r2SCAN": {"space_group": "Fm-3m (225)", "conventional_cell_to_which_the_indices_refer": {"a_ang": 5.159}, "gap_eV": 3.8, "atoms": [{"element": "Sr", "neighbours_ang": "6 O at 2.580", "bader_charge_e": 1.52}, {"element": "O", "neighbours_ang": "6 Sr at 2.580", "bader_charge_e": -1.52}]}, "rigid_opening_r2SCAN": {"columns": ["opening_ang", "energy_J_per_m2", "traction_GPa", "gap_eV"], "rows": ["0 | 0.0 | 0.0 | 3.8", "0.15 | 0.062 | 7.78 | 3.76", "0.3 | 0.219 | 12.7 | 3.69", "0.45 | 0.433 | 15.5 | 3.59", "0.6 | 0.676 | 16.7 | 3.48", "0.68 | 0.81 | 16.8 | 3.42", "0.8 | 1.01 | 16.6 | 3.35", "1.05 | 1.406 | 15.0 | 3.22", "1.4 | 1.874 | 11.8 | 2.82", "1.9 | 2.35 | 7.5 | 2.35", "2.6 | 2.723 | 3.56 | 1.93", "3.6 | 2.935 | 1.13 | 1.69", "apart | 3.024 | – | 2.05"]}, "starts_on_the_coarser_mesh_r2SCAN": [{"start": "the rigid cut", "work_J_per_m2": 2.65, "ended": "as the one given"}, {"start": "a shake of the best", "work_J_per_m2": 2.65}, {"start": "the potential's lowest", "cells": 2, "cut": "another, which is stepped", "work_J_per_m2": 1.96, "ended": "as the one given"}, {"start": "a shake of the best", "cells": 2, "cut": "another, which is stepped", "work_J_per_m2": 1.96}], "relaxed_slab_r2SCAN": {"slab_gap_eV": 2.26, "ionisation_energy_of_the_highest_filled_level_which_may_be_a_surface_state_eV": 3.28, "outermost_atoms_of_either_face": [{"element": "Sr", "depth_ang": 0.0, "moved_outwards_ang": -0.11, "moved_sideways_ang": 0.0, "neighbours_ang": "2 O at 2.429, 2 O at 2.582", "bader_charge_e": 1.52}, {"element": "O", "depth_ang": 0.1, "moved_outwards_ang": -0.21, "moved_sideways_ang": 0.0, "neighbours_ang": "2 Sr at 2.404, 2 Sr at 2.582", "bader_charge_e": -1.53}, {"element": "O", "depth_ang": 1.6, "moved_outwards_ang": 0.11, "moved_sideways_ang": 0.0, "neighbours_ang": "2 Sr at 2.429, 2 Sr at 2.580, 2 Sr at 2.684", "bader_charge_e": -1.5}, {"element": "Sr", "depth_ang": 1.67, "moved_outwards_ang": 0.05, "moved_sideways_ang": 0.0, "neighbours_ang": "2 O at 2.404, 2 O at 2.580, 2 O at 2.661", "bader_charge_e": 1.51}], "structure": {"cell_ang": [[3.648, 0.0, 0.0], [0.0, 5.159, 0.0], [0.0, 0.0, 27.1]], "atoms_ang": ["Sr 1.824 2.580 6.356", "O -1.824 -5.159 6.458", "Sr 3.648 5.159 8.024", "O 0.000 -2.580 7.960", "Sr 5.472 7.739 9.929", "O 1.824 0.000 9.961", "Sr 7.296 10.319 11.722", "O 3.648 2.580 11.722", "Sr 9.121 12.898 13.546", "O 5.472 5.159 13.546", "Sr 10.945 15.478 15.371", "O 7.296 7.739 15.371", "Sr 12.769 18.058 17.164", "O 9.121 10.319 17.132", "Sr 14.593 20.637 19.069", "O 10.945 12.898 19.133", "Sr 16.417 23.217 20.736", "O 12.769 15.478 20.635"]}}, "slab_in_the_wider_cell_r2SCAN": {"cell": "5.16 × 7.30 Å", "sort": "a stepped cut, which shares the atoms otherwise between the sides", "slab_gap_eV": 2.86, "ionisation_energy_of_the_highest_filled_level_which_may_be_a_surface_state_eV": 3.8, "outermost_atoms_of_either_face": [{"element": "Sr", "depth_ang": 0.0, "neighbours_ang": "2 O at 2.407, 2 O at 2.581", "bader_charge_e": 1.54}, {"element": "O", "depth_ang": 0.07, "neighbours_ang": "2 Sr at 2.384, 2 Sr at 2.581", "bader_charge_e": -1.55}, {"element": "Sr", "depth_ang": 1.69, "neighbours_ang": "1 O at 2.384, 1 O at 2.498, 1 O at 2.563, 2 O at 2.580", "bader_charge_e": 1.52}, {"element": "O", "depth_ang": 1.71, "neighbours_ang": "1 Sr at 2.407, 1 Sr at 2.495, 1 Sr at 2.547, 2 Sr at 2.580", "bader_charge_e": -1.52}], "structure": {"cell_ang": [[0.0, 5.159, 0.0], [-7.296, 0.0, 0.0], [0.0, 0.0, 28.9]], "atoms_ang": ["Sr 1.824 -2.580 6.430", "O 0.134 -2.580 8.145", "Sr 7.377 -5.160 8.124", "O 1.825 0.000 6.498", "Sr 3.568 -5.160 8.124", "O 1.825 -5.160 9.913", "Sr 9.121 -7.739 9.980", "O 3.515 -2.580 8.144", "Sr 5.473 -7.739 9.773", "O 3.669 -7.739 11.741", "Sr 10.967 -10.319 11.733", "O 5.473 -5.160 9.839", "Sr 7.275 -10.319 11.733", "O 5.472 -10.319 13.547", "Sr 12.769 -12.899 13.547", "O 7.276 -7.739 11.741", "Sr 9.121 -12.899 13.547", "O 7.296 -12.899 15.371", "Sr 14.593 -15.478 15.371", "O 9.121 -10.319 13.547", "Sr 10.945 -15.478 15.371", "O 9.141 -15.478 17.176", "Sr 16.439 -18.058 17.185", "O 10.945 -12.899 15.371", "Sr 12.747 -18.058 17.184", "O 10.945 -18.058 19.078", "Sr 18.241 -20.638 19.144", "O 12.749 -15.478 17.176", "Sr 14.592 -20.638 18.937", "O 12.902 -20.638 20.773", "Sr 20.145 -23.217 20.793", "O 14.593 -18.058 19.004", "Sr 16.336 -23.217 20.793", "O 14.592 -23.217 22.419", "Sr 21.889 -25.797 22.487", "O 16.283 -20.638 20.773"]}}, "run_times": ["r²SCAN relaxation of the crystal, in VASP (2 atoms): 102 s on 16 vCPUs (Intel Xeon).", "a search of cuts and their faces on the learned potential PET-MAD (18 atoms): 113 s on 16 vCPUs (Intel Xeon).", "r²SCAN relaxation of a slab, in VASP (18 atoms): 538 s on 16 vCPUs (AMD EPYC).", "r²SCAN relaxation of a slab, from a shake, in VASP (18 atoms): 779 s on 16 vCPUs (AMD EPYC).", "r²SCAN single point of the closed cell, in VASP, 2 runs (18 atoms): 116 to 184 s each on 16 vCPUs (AMD EPYC).", "r²SCAN single point of a slab, in VASP, 3 runs (18 atoms): 176 to 690 s each on 16 vCPUs (AMD EPYC).", "r²SCAN single point of a partly opened cut, in VASP, 11 runs (18 atoms): 147 to 411 s each on 16 vCPUs (AMD EPYC, Intel Xeon).", "PBEsol relaxation of the crystal, in VASP (2 atoms): 21 s on 16 vCPUs (AMD EPYC).", "PBEsol single point of the closed cell, in VASP (18 atoms): 145 s on 16 vCPUs (AMD EPYC).", "PBEsol single point of a slab, in VASP, 2 runs (18 atoms): 291 to 316 s each on 16 vCPUs (AMD EPYC).", "PBEsol single point of a partly opened cut, in VASP (18 atoms): 260 s on 16 vCPUs (AMD EPYC).", "r²SCAN+rVV10 single point of the closed cell, in VASP (18 atoms): 217 s on 16 vCPUs (AMD EPYC).", "r²SCAN+rVV10 single point of a slab, in VASP, 2 runs (18 atoms): 307 to 750 s each on 16 vCPUs (AMD EPYC).", "r²SCAN+rVV10 single point of a partly opened cut, in VASP (18 atoms): 347 s on 16 vCPUs (AMD EPYC).", "HSE06 single point of the closed cell, in VASP (18 atoms): 806 s on 32 vCPUs (AMD EPYC).", "HSE06 single point of a slab, in VASP, 3 runs (18 to 36 atoms): 1,033 to 2,914 s each on 32 vCPUs (AMD EPYC).", "a search of faces in a wider cell on the learned potential PET-MAD, 8 runs (36 to 72 atoms): 713 to 4,640 s each on 16 vCPUs (AMD EPYC, Intel Xeon).", "r²SCAN relaxation of a slab, in VASP, 2 runs (36 atoms): 295 to 2,075 s each on 32 vCPUs (AMD EPYC).", "r²SCAN relaxation of a slab, from a shake, in VASP (36 atoms): 2,027 s on 32 vCPUs (AMD EPYC).", "r²SCAN single point of a slab, in VASP, 4 runs (36 atoms): 239 to 1,033 s each on 32 vCPUs (AMD EPYC, Intel Xeon).", "PBEsol single point of a slab, in VASP, 2 runs (36 atoms): 463 to 486 s each on 32 vCPUs (AMD EPYC).", "r²SCAN+rVV10 single point of a slab, in VASP, 2 runs (36 atoms): 764 to 774 s each on 32 vCPUs (AMD EPYC).", "r²SCAN phonons and stiffness of the unstrained crystal, in VASP (32 atoms): 360 s on 32 vCPUs (AMD EPYC)."]}